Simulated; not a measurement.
{"property": "local vibrational modes of a defect", "host": "cubic BN", "formula": "BN", "defect": "C on a site of B paired with C on a site of B", "symbol": "C_B–C_B", "charge": "0", "space_group_of_the_host": "F-43m", "series": ["Local modes of C on a site of B paired with another defect, in cubic BN", "Local modes of C_B–C_B in cubic BN, by charge", "Local modes of C_B–C_B(0) across hosts"], "method": "Every value is calculated by DFT, and not measured, in the plane-wave PAW program VASP 6.6.1, and is in the meta-GGA r²SCAN unless it's under another method's name. The cell has 96 sites, on the lattice of r²SCAN in our DFT code, with one mean-value k-point, a cutoff of 500 eV and the PAW files B_GW, C_GW_new and N_GW_new. Each run began with a rough one in PBEsol. The form and spin that it starts from were the lowest at this charge in HSE06, in a search of many sites, shapes and spins in our DFT code, on an earlier build, in which this charge is stable for some Fermi levels. That leaves out states whose carrier spreads into the host's bands. Such a search misses a lower form in about 4% of cases. r²SCAN relaxed that start, and moved each light atom (C#2 and C#1) by ±0.02 Å along three axes. The other force constants began as the perfect supercell's in r²SCAN, with guessed springs for new bonds. Those that a local mode needs were then calculated, by further moves along it, until at least 95% of it lay along calculated moves. That analysis is by our own code. To compare methods, the screened hybrid HSE06 and the GGAs PBEsol and RPBE were each set to relax the defect in that cell, and to move one light atom there along its stiffest axis. All keep that one lattice. Each method's own would change its values. There is no dispersion term, spin–orbit coupling, temperature or zero-point expansion of the lattice.", "lab_check": "For modes of heavier atoms, r²SCAN passed a check against 45 measured lines in semiconductors, with none in an oxide. It found no mode for one. Its harmonic values of the rest were 2.0% off on average and 9% at worst, and its changes between defects in one host were 8% off, with the right sign in 269 of the 270 that were over 3%. HSE06 was about 2% off, and PBEsol and RPBE 3 to 4% too low. Over both H and heavier atoms, 45 isotope shifts were 4.6% off. Most of the measured lines were read in abstracts, reviews and tables, and no mode in a gap of the host's bands was among them.", "known_error": "In 95 defects in oxides, nitrides and other crystals with wide gaps, a cell of about twice this size changed local modes by 0.5% on average and 2.6% at most, but for one that relaxed otherwise. A 2×2×2 k-mesh changed those of about 120 defects by 0.2% on average and 3% at most. Harder PAW files at 950 eV changed 115 defects' modes by 0.5% on average and 7% at most. Moving every atom changed three defects' by at most 0.2%. A mode near a band's edge can count as local in one cell and not in another, and one can be missed if it's weakly localised, above all in a gap, or if it lies mostly on a displaced neighbour. Under 1,000 cm⁻¹ HSE06's values, which come from its forces, are now and then rough. ", "definitions": "A local mode here lies outside the perfect crystal's phonon bands (over 1% above their top, or in a gap and 2.5% clear of them), and has at least 30% of its kinetic energy on the light atoms and their neighbours. The defect's other atoms may have modes of their own, which are given apart, and only where they were calculated and lie over 2% above the bands. The point group is that of the atoms within about 3 Å of the defect, to 0.05 Å. Modes that it makes degenerate are given as one, at their mean, since the cell's shape and its k-points can split them, and can lower the point group too. Wavenumbers are harmonic unless they're called anharmonic, and are for each element's commonest isotope. Whether a mode shows in infrared absorption or Raman scattering isn't calculated. A light atom's force constants and own wavenumbers are with every other atom held, along its three principal axes, and aren't lines of a spectrum. Its quartiles are those of the wavenumbers among which its kinetic energy along that axis is shared once all atoms move. Inside the host's bands these are rough, since they rest mostly on the perfect crystal's force constants, and are no sharp lines. A small v is a vacancy.", "structure_in_r²SCAN": {"shape": "One C lies 0.61 Å from a 4-fold site of B, with 3 N at 1.47 Å and 1 C at 1.52 Å. One C lies 0.61 Å from a 4-fold site of B, with 3 N at 1.47 Å and 1 C at 1.52 Å. Those two atoms are 1.52 Å apart.", "point_group": "C2v", "atoms_Å": {"C#1": "0.000 0.000 0.000", "C#2": "1.078 -1.077 -0.001", "N#3": "-1.215 -0.563 0.603", "N#4": "2.292 -0.508 0.603", "N#5": "0.538 -0.539 -1.259", "N#6": "0.514 -2.295 0.608", "N#7": "0.562 1.222 0.605"}, "largest_force_left_eV/Å": 0.007}, "electrons_in_r²SCAN": {"net_spin_μB": 0, "least_gap_within_one_spin_at_the_k_point_eV": 4.73, "energies_of_other_net_spins_above_it_unrelaxed_eV": {"2 μB": 4.88}}, "top_of_the_host's_phonon_bands_in_r²SCAN": "1312 cm⁻¹, from the force constants of a perfect cell of 216 sites. Those lack the long-range field of the longest longitudinal optical waves, which may lie higher, or in a gap. Without that field a gap among the optical bands can also close, and a mode in it then isn't listed.", "local_modes": "In r²SCAN none was found about C#2 and C#1, whose motion is shared among the host's own modes, or only weakly localised.", "light_atoms_in_r²SCAN": [{"atom": "C#2", "neighbours_Å": {"N#4": 1.47, "N#5": 1.471, "N#6": 1.474, "C#1": 1.524}, "principal_axes": [{"axis": "0.68 -0.29 0.67", "force_constant_eV/Å²": 49.2, "own_wavenumber_cm⁻¹": 1056, "quartiles_cm⁻¹": [780, 1110, 1320]}, {"axis": "-0.54 -0.82 0.20", "force_constant_eV/Å²": 48.1, "own_wavenumber_cm⁻¹": 1044, "quartiles_cm⁻¹": [760, 1140, 1200]}, {"axis": "-0.49 0.50 0.71", "force_constant_eV/Å²": 28.4, "own_wavenumber_cm⁻¹": 802, "quartiles_cm⁻¹": [620, 800, 900]}]}, {"atom": "C#1", "neighbours_Å": {"N#3": 1.469, "N#5": 1.471, "N#7": 1.475, "C#2": 1.524}, "principal_axes": [{"axis": "0.78 -0.11 -0.62", "force_constant_eV/Å²": 49.0, "own_wavenumber_cm⁻¹": 1054, "quartiles_cm⁻¹": [760, 1120, 1280]}, {"axis": "-0.38 -0.86 -0.33", "force_constant_eV/Å²": 48.0, "own_wavenumber_cm⁻¹": 1043, "quartiles_cm⁻¹": [760, 1130, 1200]}, {"axis": "0.50 -0.49 0.72", "force_constant_eV/Å²": 28.9, "own_wavenumber_cm⁻¹": 809, "quartiles_cm⁻¹": [620, 800, 900]}]}], "own_wavenumber_of_C#2_along_its_stiffest_axis": {"by_method_cm⁻¹": {"r²SCAN": 1056, "HSE06": 1095, "PBEsol": 1036, "RPBE": 1035}, "methods'_range_as_%_of_their_mean": 5.6}, "bonds_by_method_Å": {"mean from C#2 to N#4, N#5 and N#6": {"r²SCAN": 1.472, "HSE06": 1.467, "PBEsol": 1.472, "RPBE": 1.475}, "mean from C#1 to N#3, N#5 and N#7": {"r²SCAN": 1.472, "HSE06": 1.467, "PBEsol": 1.472, "RPBE": 1.475}}, "host_crystal": {"primitive_cell_Å": ["1.8049 -1.8049 0.0000", "-1.8049 0.0000 -1.8049", "1.8049 1.8049 0.0000"], "supercell_matrices": {"96 sites": [[2, -2, 0], [4, 3, 3], [-2, 1, 3]]}}, "run_times": ["r²SCAN relaxation, force constants and local modes, in VASP, in the small cell (96 atoms): 1,481 s on 16 vCPUs (Intel Xeon).", "HSE06 relaxation and displacements, in VASP, in the small cell (96 atoms): 626 s on 16 vCPUs (Intel Xeon).", "PBEsol relaxation and displacements, in VASP, in the small cell (96 atoms): 99 s on 16 vCPUs (AMD EPYC).", "RPBE relaxation and displacements, in VASP, in the small cell (96 atoms): 172 s on 16 vCPUs (Intel Xeon).", "r²SCAN single point at another spin, in VASP, in the small cell (96 atoms): 123 s on 16 vCPUs (Intel Xeon)."]}